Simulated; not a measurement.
{"material": "I-42m Ag₂ZnSnS₄(001) on P4/nmm WO₃(001)", "family": "junctions of semiconductors and insulators", "design": {"substrate": "WO3", "film": "Ag2ZnSnS4", "fit": 1}, "method": "One abrupt interface between two stoichiometric slabs in vacuum, at 0 K, with the film strained to the substrate. Indices are on the axes of each space group's standard setting. Each crystal was relaxed beforehand in r²SCAN+rVV10 in VASP. The learned potential PET-MAD ranked its faces and endings, and with D3 chose the arrangement, and but for magnetic metals and some other magnets set the film's thinning and inner displacements and each slab's far face, which DFT holds as they are. r²SCAN+rVV10 in our DFT code (PAW, 480 eV, dipole correction) relaxed up to 6 Å on each side of the interface, and the same atoms of each slab alone, for up to three pairs of endings. The values are those of the pair with the highest work of separation less the cost of its two cuts, which is the potential's less what the bare slabs gain in DFT. Band edges are those of the unstrained bulk crystals in HSE06, plus any spin–orbit shift from r²SCAN in VASP, lined up by the atoms' potentials in each slab's middle, and followed to the interface along any field there.", "check_against_measurements": {"summary": "The valence offsets were compared with published measurements on 103 pairs, whatever face was measured, and the conduction offsets on 40, many of them derived from measured gaps. They were 0.91 and 0.93 eV off (root mean square). Half of the valence offsets were within 0.38 eV, but 19 missed by over 1 eV, and the worst by 3.9 eV. Sorted afterwards, those with a face that is said to be made neutral by a partly filled plane, or with a warning of a field, did no better than predicting no change, and those with a gap of over 6 eV were about 1.2 eV off. The work and the dipole are unchecked. About a fifth of the library was added after this comparison: most of its magnets, ordered alloys and semimetals, every crystal of over 24 atoms, and those with Pr, Nd or a noble gas.", "properties": {"valence offset": {"bar": "missed, with a mean error in a change of 0.92 eV, against a bar of 0.35 and 1.76 for predicting no change", "least_change_taken_as_resolved": "0.95 eV"}, "conduction offset": {"bar": "missed, with a mean error in a change of 0.70 eV, against a bar of 0.35 and 1.42 for predicting no change", "least_change_taken_as_resolved": "0.95 eV"}}}, "warnings": ["Nothing tests how far the two crystals would react in time, or whether this interface could be grown. Other faces, endings or oxygen contents can give very different values."], "caution": "Some of these results are doubtful; see the notes after them.", "substrate": {"formula": "WO3", "space_group": "P4/nmm", "lattice_lengths_A": [5.302, 5.302, 3.92], "face": "(001)", "cells_in_the_ending": 1, "outer_planes_before_relaxing": "O, WO₄ at 2.0 Å, W at 2.3 Å (the cut goes through a plane of O₂, and leaves it partly filled, with O)", "on_the_relaxed_bare_face": "each element's outermost atom lies at a depth of 0.0 Å for O and 1.7 Å for W", "hse06_gap_eV": 1.66, "r2scan_rvv10_gap_without_spin_orbit_coupling_eV": 0.94, "spin_orbit_coupling_included": true, "bare_ionisation_energy_eV": 8.55, "bare_electron_affinity_eV": 6.88}, "film": {"formula": "Ag2ZnSnS4", "space_group": "I-42m", "lattice_lengths_A": [5.451, 5.451, 12.152], "face": "(001)", "cells_in_the_ending": 1, "outer_planes_before_relaxing": "Ag, S₂ at 1.6 Å (the cut goes through a plane of Ag₂, and leaves it partly filled, with Ag)", "on_the_relaxed_bare_face": "each element's outermost atom lies at a depth of 0.0 Å for Ag, 0.5 Å for S, 1.9 Å for Zn and 2.0 Å for Sn", "note": "The lattice lengths are the unstrained crystal's, and the bare levels the strained film's.", "hse06_gap_eV": 1.32, "r2scan_rvv10_gap_without_spin_orbit_coupling_eV": 0.64, "spin_orbit_coupling_included": true, "bare_ionisation_energy_eV": 5.51, "bare_electron_affinity_eV": 4.18}, "fit": "1 cell of Ag₂ZnSnS₄(001) on 1 of WO₃(001), with [100] along [100], in 28.1 Å² and 80 atoms; the film is strained by −2.7% and −2.7% in the plane and +3.2% along its normal", "values": {"valence_offset_eV": 1.71, "conduction_offset_eV": 1.38, "work_of_separation_J_per_m2": 0.35, "shortest_distance_across_A": 2.29, "interface_dipole_eV": -1.33, "alignment": "a broken gap (type III), with the lower conduction edge in WO₃ and the higher valence edge in Ag₂ZnSnS₄"}, "standard_errors": {"valence_offset_eV": 0.2, "conduction_offset_eV": 0.2, "interface_dipole_eV": 0.2}, "definitions": {"valence_offset_eV": "The film's valence edge less the substrate's.", "conduction_offset_eV": "The film's conduction edge less the substrate's.", "work_of_separation_J_per_m2": "The energy to part the interface into two relaxed slabs, with the film still strained.", "shortest_distance_across_A": "The shortest distance between an atom of the substrate and one of the film.", "interface_dipole_eV": "How far joining raises the film's levels against the substrate's, from where a common vacuum level puts them.", "standard_errors": "Rough allowances for tied endings, a field in a slab, charge in r²SCAN's bands or a semimetal's gap on the k-mesh. They aren't statistical, and leave out the method's own error."}, "search": ["the learned potential PET-MAD, with D3's dispersion, relaxed 32 placings, and has a work of separation of 0.48 J/m² for this one", "WO₃ ends, before relaxing and in one cell of its face, in O, WO₄ at 2.0 Å, W at 2.3 Å (the cut goes through a plane of O₂, and leaves it partly filled, with O)", "Ag₂ZnSnS₄ ends, before relaxing and in one cell of its face, in Ag, S₂ at 1.6 Å (the cut goes through a plane of Ag₂, and leaves it partly filled, with Ag)"], "other_endings": [], "bonding": "shortest distance across 2.29 Å (Ag–O, the film's atom first); contacts within 1.17 times their covalent radii and 0.7 Å of both atoms' shortest: Ag–O 3.6 per nm² at 2.29 Å", "structure": {"cell_A": [[5.302, 0.0, 0.0], [0.0, 5.302, 0.0], [0.0, 0.0, 64.0]], "symbols": "O W O O O O W O O W O O O O W O O W O O O O W O O W O O O O W O O W O O O O W O O W O O O O W O Ag S S Zn Sn S S Ag Ag S S Zn Sn S S Ag Ag S S Zn Sn S S Ag Ag S S Zn Sn S S Ag", "substrate_atoms": 48, "positions_from_the_learned_potential_A": [[5.3, 2.65, 7.74], [0.01, 2.65, 9.42], [3.95, 1.3, 9.7], [1.35, 1.3, 9.7], [1.35, 4.01, 9.69], [3.94, 4.0, 9.69], [2.66, 0.0, 10.11], [5.3, 2.66, 11.75], [2.65, 5.3, 11.83], [0.0, 2.65, 13.5], [3.98, 1.33, 13.76], [1.33, 1.33, 13.76], [1.33, 3.98, 13.76], [3.98, 3.98, 13.76], [2.65, 0.0, 14.01], [0.0, 2.65, 15.67], [2.65, 0.0, 15.77], [0.0, 2.65, 17.42], [3.98, 1.33, 17.68], [1.33, 1.33, 17.68], [1.33, 3.98, 17.68], [3.98, 3.98, 17.68], [2.65, 0.0, 17.93], [0.0, 2.65, 19.59], [2.65, 0.0, 19.69], [0.0, 2.65, 21.34], [3.98, 1.33, 21.6], [1.33, 1.33, 21.6], [1.33, 3.98, 21.6], [3.98, 3.98, 21.6], [2.65, 0.0, 21.85], [0.0, 2.65, 23.51], [2.65, 0.0, 23.61], [0.0, 2.65, 25.26], [3.98, 1.33, 25.52], [1.33, 1.33, 25.52], [1.33, 3.98, 25.52], [3.98, 3.98, 25.52], [2.65, 5.3, 25.84], [5.28, 2.67, 27.53], [2.66, 5.3, 27.6], [0.01, 2.65, 29.24], [3.99, 1.36, 29.67], [1.29, 1.34, 29.62], [1.3, 3.95, 29.66], [4.0, 3.97, 29.68], [2.67, 0.01, 29.88], [2.61, 0.02, 31.59], [3.55, 1.7, 56.26], [5.15, 3.26, 55.78], [1.96, 0.12, 55.78], [0.9, 1.69, 54.36], [3.56, 4.34, 54.28], [4.92, 0.44, 52.87], [2.19, 2.94, 52.87], [0.9, 4.34, 51.17], [3.55, 1.69, 51.17], [2.26, 0.32, 49.48], [4.84, 3.06, 49.48], [3.54, 4.34, 48.04], [0.89, 1.68, 48.04], [2.26, 3.04, 46.6], [4.83, 0.32, 46.6], [3.55, 1.68, 44.9], [0.9, 4.34, 44.9], [4.91, 2.97, 43.21], [2.19, 0.41, 43.21], [0.89, 1.68, 41.77], [3.54, 4.34, 41.77], [4.92, 0.39, 40.33], [2.18, 2.97, 40.33], [0.9, 4.34, 38.63], [3.55, 1.69, 38.63], [2.26, 0.3, 36.95], [4.84, 3.09, 36.96], [3.54, 4.32, 35.46], [0.88, 1.69, 35.52], [2.45, 2.8, 34.08], [4.64, 0.54, 34.07], [1.13, 4.58, 33.19]], "relaxed_positions_A": [[5.3, 2.65, 7.74], [0.01, 2.65, 9.42], [3.95, 1.3, 9.7], [1.35, 1.3, 9.7], [1.35, 4.01, 9.69], [3.94, 4.0, 9.69], [2.66, 0.0, 10.11], [5.3, 2.66, 11.75], [2.65, 5.3, 11.83], [0.0, 2.65, 13.5], [3.98, 1.33, 13.76], [1.33, 1.33, 13.76], [1.33, 3.98, 13.76], [3.98, 3.98, 13.76], [2.65, 0.0, 14.01], [0.0, 2.65, 15.67], [2.65, 0.0, 15.77], [0.0, 2.65, 17.42], [3.98, 1.33, 17.68], [1.33, 1.33, 17.68], [1.33, 3.98, 17.68], [3.98, 3.98, 17.68], [2.65, 0.0, 17.93], [0.0, 2.65, 19.59], [2.65, 0.0, 19.69], [0.0, 2.65, 21.34], [3.98, 1.33, 21.6], [1.33, 1.33, 21.6], [1.33, 3.98, 21.6], [3.98, 3.98, 21.6], [2.65, 0.0, 21.85], [0.0, 2.65, 23.51], [2.65, 0.0, 23.61], [0.0, 2.65, 25.26], [3.98, 1.33, 25.52], [1.33, 1.33, 25.52], [1.33, 3.98, 25.52], [3.98, 3.98, 25.52], [2.65, 5.3, 25.8], [5.3, 2.66, 27.44], [2.65, 5.3, 27.56], [0.01, 2.65, 29.16], [4.0, 1.36, 29.59], [1.3, 1.34, 29.56], [1.31, 3.95, 29.59], [4.01, 3.96, 29.6], [2.67, 0.01, 29.83], [2.63, 0.02, 31.54], [3.54, 1.69, 56.25], [5.14, 3.25, 55.77], [1.95, 0.11, 55.77], [0.89, 1.68, 54.35], [3.54, 4.34, 54.27], [4.91, 0.43, 52.86], [2.18, 2.94, 52.86], [0.89, 4.33, 51.16], [3.54, 1.68, 51.16], [2.25, 0.31, 49.47], [4.83, 3.05, 49.47], [3.53, 4.33, 48.03], [0.88, 1.68, 48.03], [2.25, 3.03, 46.59], [4.82, 0.31, 46.59], [3.54, 1.68, 44.89], [0.89, 4.33, 44.89], [4.9, 2.96, 43.2], [2.18, 0.4, 43.2], [0.88, 1.67, 41.76], [3.53, 4.33, 41.76], [4.9, 0.38, 40.32], [2.17, 2.96, 40.32], [0.89, 4.33, 38.63], [3.54, 1.68, 38.62], [2.24, 0.29, 36.93], [4.82, 3.08, 36.94], [3.52, 4.31, 35.44], [0.86, 1.68, 35.51], [2.42, 2.79, 34.04], [4.64, 0.51, 34.04], [1.14, 4.59, 33.12]], "largest_force_eV_per_A": 0.061}, "notes_on_the_results": {"known_limit": "Our DFT code often warns that a k-mesh, which is shifted off Γ, lacks the crystal's symmetry. For 107 bulk crystals with that warning, the HSE06 gaps were within 0.1 eV of VASP's. Its effect on the slabs is untested. ", "warnings": ["The slab of WO₃ carries a field, by which its levels are put 0.14 eV lower at the interface than in its middle. The values are less sure for that.", "WO₃'s bare levels, and so the dipole, are those of its partly filled plane, and may be far from a real surface's. So may the line-up, where the crystals hardly bond.", "Ag₂ZnSnS₄'s bare levels, and so the dipole, are those of its partly filled plane, and may be far from a real surface's. So may the line-up, where the crystals hardly bond.", "In r²SCAN's narrower gaps the two crystals' bands overlap, so charge that passes between them may make the offsets too small."]}, "run_times": ["structure search with the learned potential PET-MAD and D3 (80 atoms): 250 s on 16 vCPUs (AMD EPYC).", "r²SCAN+rVV10 potentials and edges of a bulk crystal in our DFT code, 2 runs (8 atoms): 5 to 8 s each on 16 vCPUs (AMD EPYC, Intel Xeon).", "HSE06 band edges of a bulk crystal in our DFT code, 2 runs (8 atoms): 5 to 12 s each on 16 vCPUs (AMD EPYC).", "r²SCAN+rVV10 relaxation of a slab in our DFT code, 3 runs (32 to 80 atoms): 36 to 432 s each on 16 vCPUs (AMD EPYC).", "r²SCAN+rVV10 single point of a slab in our DFT code, 3 runs (32 to 80 atoms): 26 to 246 s each on 16 vCPUs (AMD EPYC, Intel Xeon)."]}